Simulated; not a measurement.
{"series": "Pairs of B on a site of Be with a defect on a site of Be in wurtzite BeO, at the charge 0", "what_changes": "the partner", "about": "These values are gathered from the members' own records, and the series may have further members that aren't given here. A pair of members is compared in the methods that have both. The methods disagree on it if two put it in opposite orders, each by more than any stated margin, and it's otherwise too close to tell if one is within that margin. Signs are counted likewise. A percentage is null where the mean size is within the margin. Agreement between methods doesn't show that they're right.", "quantities": [{"quantity": "the relaxation volume, in Å³", "methods_and_checks": ["Plane-wave PAW DFT, from supercells' stresses, with each method on its own lattice. Against measurements, and as a share of their mean size, HSE06 missed the volumes of 12 dopants in Si, Ge, GaAs and diamond by 20% on average, the pressure shifts of 16 levels in Si, Ge, GaAs and InP by 19%, and the traceless dipoles of 6 defects in Si and diamond by 26%, with every clear sign right. Most of those levels' shifts are largely the band's own. No other host was checked, and so no oxide or nitride."], "members": [{"member": "B on a site of Be", "HSE06": 2.3, "DD-r²SCAN": 2.3, "r²SCAN": 2.4}, {"member": "Li on a site of Be", "HSE06": 1.8, "DD-r²SCAN": 1.6, "r²SCAN": 1.7, "HSEsol": 1.6}, {"member": "a vacancy of Be", "HSE06": -0.1, "DD-r²SCAN": 0.0, "r²SCAN": -0.7}], "agreement": {"margin": 0.7, "all methods": {"on_each_member's_sign": {"agree": 2, "disagree": 0, "too_close_to_tell": 1}, "on_each_pair's_order": {"agree": 2, "disagree": 0, "too_close_to_tell": 1}}, "DD-r²SCAN against HSE06": {"on_each_member's_sign": {"agree": 2, "disagree": 0, "too_close_to_tell": 1}, "on_each_pair's_order": {"agree": 2, "disagree": 0, "too_close_to_tell": 1}, "mean_difference": -0.0333, "mean_absolute_difference_as_percent_of_the_mean_size": 7.1, "mean_absolute_difference_in_changes_between_members_as_percent_of_their_mean_size": 12.5}, "r²SCAN against HSE06": {"on_each_member's_sign": {"agree": 2, "disagree": 0, "too_close_to_tell": 1}, "on_each_pair's_order": {"agree": 2, "disagree": 0, "too_close_to_tell": 1}, "mean_difference": -0.2, "mean_absolute_difference_as_percent_of_the_mean_size": 19.0, "mean_absolute_difference_in_changes_between_members_as_percent_of_their_mean_size": 29.2}}}]}